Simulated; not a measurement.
{"series": "Reactions of SnCl4 in the gas: insertion at Sn–Cl", "what_changes": "the other molecule", "about": "These values are gathered from the members' own records, and the series may have further members that aren't given here. A pair of members is compared in the methods that have both. The methods disagree on it if two put it in opposite orders, each by more than any stated margin, and it's otherwise too close to tell if one is within that margin. Signs are counted likewise. A percentage is null where the mean size is within the margin. Agreement between methods doesn't show that they're right.", "quantities": [{"quantity": "the reaction's enthalpy at 298 K, in kJ/mol", "methods_and_checks": ["Single points in def2-TZVPD in PySCF, on ωB97X-D3(BJ) structures (or in a few cases ωB97X-V's) that the learned potential OrbMol-v2 proposed, with harmonic thermal terms. Each is one reaction of free molecules in the gas, which was listed by rule, and the pair may react faster in another way. Against measurements on small molecules, ωB97M-V missed three of our five marks. Its reaction enthalpies are off by 7 kJ/mol on average (8%) in 27 cases with no transition metal, which passed, and by 20 (24%) in 14 with one, which missed. Its 16 rates of abstraction are off threefold on average, which passed. Its 12 other rates are off twentyfold, and their changes between like cases by 106%, which missed. The worst are its only two of transition metals: Ti(NMe2)4 with NH3 is ten million times too slow, for no known reason, and Fe(CO)4 with H2, which changes spin, 20,000 times too fast. Its 20 activation energies are off by 7 kJ/mol (42%), which missed. In that order CCSD(T), which lacks that Ti case, is off by 6%, 16%, elevenfold, eightfold and 21%. Four more cases have no calculated rate. Nearly all the rates are of silanes and germanes, and none is of Mo, W, Ru, Rh or Ir, nor of an exchange between centres, a silylation, an addition to an oxo or a transfer of O."], "members": [{"member": "SnCl4 + SiCl2 → Sn(SiCl3)Cl3", "note": "Its own record has doubts.", "ωB97M-V": -174.0, "PW6B95-D3(BJ)": -182.3, "PBE0-D3(BJ)": -197.8, "r²SCAN-D4": -197.9}, {"member": "SnCl4 + SiF2 → Sn(SiClF2)Cl3", "note": "Its own record has doubts.", "ωB97M-V": -159.9, "PW6B95-D3(BJ)": -171.0, "PBE0-D3(BJ)": -186.3, "r²SCAN-D4": -192.8}, {"member": "SnCl4 + SiH2 → Sn(SiH2Cl)Cl3", "note": "Its own record has doubts.", "ωB97M-V": -268.5, "PW6B95-D3(BJ)": -281.4, "PBE0-D3(BJ)": -293.3, "r²SCAN-D4": -296.4}, {"member": "SnCl4 + SiHCl → Sn(SiHCl2)Cl3", "ωB97M-V": -226.9, "PW6B95-D3(BJ)": -237.0, "PBE0-D3(BJ)": -251.0, "r²SCAN-D4": -253.2}], "agreement": {"margin": 4.0, "all methods": {"on_each_member's_sign": {"agree": 4, "disagree": 0}, "on_each_pair's_order": {"agree": 6, "disagree": 0}}, "PW6B95-D3(BJ) against ωB97M-V": {"on_each_member's_sign": {"agree": 4, "disagree": 0}, "on_each_pair's_order": {"agree": 6, "disagree": 0}, "mean_difference": -10.6, "mean_absolute_difference_as_percent_of_the_mean_size": 5.1, "mean_absolute_difference_in_changes_between_members_as_percent_of_their_mean_size": 3.9}, "PBE0-D3(BJ) against ωB97M-V": {"on_each_member's_sign": {"agree": 4, "disagree": 0}, "on_each_pair's_order": {"agree": 6, "disagree": 0}, "mean_difference": -24.8, "mean_absolute_difference_as_percent_of_the_mean_size": 11.9, "mean_absolute_difference_in_changes_between_members_as_percent_of_their_mean_size": 2.2}, "r²SCAN-D4 against ωB97M-V": {"on_each_member's_sign": {"agree": 4, "disagree": 0}, "on_each_pair's_order": {"agree": 6, "disagree": 0}, "mean_difference": -27.7, "mean_absolute_difference_as_percent_of_the_mean_size": 13.4, "mean_absolute_difference_in_changes_between_members_as_percent_of_their_mean_size": 7.6}}}, {"quantity": "the enthalpy of the fastest path's highest saddle over the free reactants at 298 K, in kJ/mol", "methods_and_checks": ["Single points in def2-TZVPD in PySCF, on ωB97X-D3(BJ) structures (or in a few cases ωB97X-V's) that the learned potential OrbMol-v2 proposed, with harmonic thermal terms. Each is one reaction of free molecules in the gas, which was listed by rule, and the pair may react faster in another way. Against measurements on small molecules, ωB97M-V missed three of our five marks. Its reaction enthalpies are off by 7 kJ/mol on average (8%) in 27 cases with no transition metal, which passed, and by 20 (24%) in 14 with one, which missed. Its 16 rates of abstraction are off threefold on average, which passed. Its 12 other rates are off twentyfold, and their changes between like cases by 106%, which missed. The worst are its only two of transition metals: Ti(NMe2)4 with NH3 is ten million times too slow, for no known reason, and Fe(CO)4 with H2, which changes spin, 20,000 times too fast. Its 20 activation energies are off by 7 kJ/mol (42%), which missed. In that order CCSD(T), which lacks that Ti case, is off by 6%, 16%, elevenfold, eightfold and 21%. Four more cases have no calculated rate. Nearly all the rates are of silanes and germanes, and none is of Mo, W, Ru, Rh or Ir, nor of an exchange between centres, a silylation, an addition to an oxo or a transfer of O."], "members": [{"member": "SnCl4 + SiCl2 → Sn(SiCl3)Cl3", "note": "Its own record has doubts.", "ωB97M-V": 0.9, "PW6B95-D3(BJ)": -11.2, "PBE0-D3(BJ)": -21.1, "r²SCAN-D4": -23.7}, {"member": "SnCl4 + SiF2 → Sn(SiClF2)Cl3", "note": "Its own record has doubts.", "ωB97M-V": 15.5, "PW6B95-D3(BJ)": 3.8, "PBE0-D3(BJ)": -5.6, "r²SCAN-D4": -11.4}], "agreement": {"margin": 4.0, "all methods": {"on_each_member's_sign": {"agree": 0, "disagree": 1, "too_close_to_tell": 1}, "on_each_pair's_order": {"agree": 1, "disagree": 0}}, "PW6B95-D3(BJ) against ωB97M-V": {"on_each_member's_sign": {"agree": 0, "disagree": 0, "too_close_to_tell": 2}, "on_each_pair's_order": {"agree": 1, "disagree": 0}, "mean_difference": -11.9, "mean_absolute_difference_as_percent_of_the_mean_size": 145.1, "mean_absolute_difference_in_changes_between_members_as_percent_of_their_mean_size": 2.7}, "PBE0-D3(BJ) against ωB97M-V": {"on_each_member's_sign": {"agree": 0, "disagree": 1, "too_close_to_tell": 1}, "on_each_pair's_order": {"agree": 1, "disagree": 0}, "mean_difference": -21.6, "mean_absolute_difference_as_percent_of_the_mean_size": 262.8, "mean_absolute_difference_in_changes_between_members_as_percent_of_their_mean_size": 6.2}, "r²SCAN-D4 against ωB97M-V": {"on_each_member's_sign": {"agree": 0, "disagree": 1, "too_close_to_tell": 1}, "on_each_pair's_order": {"agree": 1, "disagree": 0}, "mean_difference": -25.8, "mean_absolute_difference_as_percent_of_the_mean_size": 314.0, "mean_absolute_difference_in_changes_between_members_as_percent_of_their_mean_size": 15.8}}}]}